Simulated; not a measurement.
{"property": "how strain changes a point defect's energies", "host": "zinc-blende BN", "formula": "BN", "defect": "C on a site of N paired with C on a site of N", "symbol": "C_N–C_N", "method": "Plane-wave PAW DFT, in a supercell of 256 sites with one k-point away from Γ, Gaussian smearing of 0.01 eV and no symmetry, at 0 K and without vibrations, dispersion or spin–orbit coupling. Each charge starts from its own lowest site, structure and spin, which a search of many sites, rebonded shapes and random moves had found in r²SCAN and HSE06, without strain and with an older build. HSE06 relaxed the atoms to 0.005 eV/Å without strain, and to 0.01 at each strain of the series. DD-r²SCAN and r²SCAN each moved the atoms again, without strain. Each method has its own lattice and elastic constants, and its cutoff's middle is 510 eV in HSE06, 570 eV in DD-r²SCAN and 570 eV in r²SCAN. DD-r²SCAN is a dielectric-dependent global hybrid on r²SCAN, whose 22.4% of exact exchange is the inverse of r²SCAN's optical permittivity. G₀W₀ gives only the slope of the host's gap, on r²SCAN's orbitals and lattice and among 6×6×6 k-points. Each relaxed cell was searched for lower electronic states, with an open shell's net spin held. A strained one starts from the unstrained structure and magnetic order, so another form may come lower under strain. Dipoles come from the stress less the perfect supercell's, averaged over the defect's own symmetry. Charged formation energies have Kumagai and Oba's correction, with r²SCAN's static permittivity and its slope in the strain. Their dipoles take the band edge's own slope, in place of the program's estimated offset.", "known_error": "Against measurements, and as a share of their mean size, HSE06 missed the volumes of 12 dopants in Si, Ge, GaAs and diamond by 20% on average, the pressure shifts of 16 levels in Si, Ge, GaAs and InP by 19%, and the traceless dipoles of 6 defects in Si and diamond by 26%, with every clear sign right. Most of those levels' shifts are largely the band's own. No other host was checked, and so no oxide or nitride.", "definitions": "Strain and stress are positive in tension. The conventional cell's a lies along x and its b in the plane of x and y, and tensors are listed as xx, yy, zz, yz, xz and xy. The elastic dipole is minus the formation energy's slope in the strain, with the atoms' chemical potentials fixed. The relaxation volume is that energy's slope in the pressure, where 1 Å³ is 6.24 meV/GPa. It's the crystal's change of volume at a fixed number of sites. An atom's listed neighbours are only its nearest, and may leave out bonds that are over about a tenth longer. A charged defect's values depend on where its electrons go, and have the Fermi level tied to the valence band's top unless they name the conduction band. Where a strain splits either edge, dipoles and slopes take its mean, while the series takes the highest valence state and the lowest conduction one. Under biaxial strain the crystal is a film on the named plane with a free face, and under uniaxial stress a bar along the named direction with free sides, both by linear elasticity. Slopes are for the printed orientation under each equivalent plane or direction. The series takes at each sign the one that lowers the energy most, as if the defect could turn. Each charge is oriented and turned by itself, so the difference of two charges' printed slopes needn't be a level's.", "notes": ["By the search it can also take the charge -2, at which it wasn't strained."], "host_crystal": {"space_group": "F-43m", "a_b_c_Å": {"HSE06": [3.596, 3.596, 3.596], "DD-r²SCAN": [3.592, 3.592, 3.592], "r²SCAN": [3.61, 3.61, 3.61]}, "volume_per_atom_Å3": {"HSE06": 5.81, "DD-r²SCAN": 5.79, "r²SCAN": 5.88}, "bulk_modulus_GPa": {"HSE06": 404, "DD-r²SCAN": 411, "r²SCAN": 390}, "elastic_constants_in_HSE06_GPa": {"C11": 841, "C12": 186, "C44": 482}, "band_gap_eV": {"HSE06": 5.8, "DD-r²SCAN": 6.7, "r²SCAN": 5.0}, "gap_under_pressure_meV_per_GPa": {"HSE06": 3.3, "DD-r²SCAN": 3.8, "r²SCAN": 3.3, "G₀W₀": 5.0}, "dipole_to_add_per_unit_charge_for_the_conduction_band_in_HSE06_eV": [1.3, 1.3, 1.3, 0.0, 0.0, 0.0]}, "states": [{"charge": 1, "net_spin_μB": 1, "structure_in_HSE06": {"point_group_within_0.04_Å": "mm2", "in_words": "One C has 3 B at 1.57 to 1.58 Å, and lies 0.26 Å from a site of N, which in the perfect crystal has 4 neighbours at a mean 1.56 Å. A second has the same distances. The largest moments, in μB, are 0.16 on C and 0.16 on C.", "nearest_atoms_Å": ["C 0.00 0.74 -0.74", "C 0.00 -0.74 0.74", "B 0.81 -1.82 -0.04", "B 0.81 1.82 0.04", "B 0.81 0.04 1.82", "B 0.81 -0.04 -1.82", "B -1.19 0.00 0.00"]}, "Bader_charges_and_volumes_in_HSE06": "C -1.77 e and 10.2 Å³; C -1.77 e and 10.2 Å³; the perfect host's B +2.24 e and 1.5 Å³; the perfect host's N -2.24 e and 10.1 Å³", "elastic_dipole_eV": {"HSE06": [17.3, 8.5, 8.5, 8.2, 0.0, 0.0], "DD-r²SCAN": [18.3, 9.4, 9.4, 7.5, 0.0, 0.0], "r²SCAN": [15.1, 7.4, 7.4, 8.6, 0.0, 0.0]}, "relaxation_volume_Å3": {"HSE06": 4.5, "DD-r²SCAN": 4.8, "r²SCAN": 4.1}, "relaxation_volume_with_the_Fermi_level_at_the_conduction_band_Å3": {"HSE06": 5.1, "DD-r²SCAN": 5.4, "r²SCAN": 4.6}, "slopes_of_the_formation_energy": {"meV_per_%_of_biaxial_strain": {"(0 0 1), (0 1 0)": {"HSE06": -221, "DD-r²SCAN": -236, "r²SCAN": -193}, "(1 0 0)": {"HSE06": -94, "DD-r²SCAN": -110, "r²SCAN": -84}}, "meV_per_%_of_strain_under_uniaxial_stress": {"[1 1 0], [1 -1 0], [1 0 -1], [1 0 1]": {"HSE06": -111, "DD-r²SCAN": -119, "r²SCAN": -97}, "[0 1 1]": {"HSE06": -129, "DD-r²SCAN": -129, "r²SCAN": -128}, "[0 1 -1]": {"HSE06": 34, "DD-r²SCAN": 18, "r²SCAN": 43}}}}, {"charge": 0, "net_spin_μB": 0, "structure_in_HSE06": {"point_group_within_0.04_Å": "mm2", "in_words": "One C has 3 B at 1.56 to 1.61 Å and 1 B at 1.79 Å, and lies 0.22 Å from a site of N, which in the perfect crystal has 4 neighbours at a mean 1.56 Å. A second has the same distances.", "nearest_atoms_Å": ["C 0.00 0.76 -0.76", "C 0.00 -0.76 0.76", "B 0.85 -1.79 -0.05", "B 0.85 1.80 0.05", "B 0.85 0.05 1.79", "B 0.85 -0.05 -1.80", "B -1.20 0.00 0.00", "B -1.07 1.78 -1.78", "B -1.06 -1.77 1.78"]}, "Bader_charges_and_volumes_in_HSE06": "C -1.95 e and 10.4 Å³; C -1.95 e and 10.4 Å³", "elastic_dipole_eV": {"HSE06": [21.0, 2.6, 2.6, 12.4, 0.0, 0.0], "DD-r²SCAN": [21.7, 2.8, 2.8, 12.4, 0.0, 0.0], "r²SCAN": [19.7, 3.4, 3.4, 10.4, 0.0, 0.0]}, "relaxation_volume_Å3": {"HSE06": 3.5, "DD-r²SCAN": 3.6, "r²SCAN": 3.6}, "slopes_of_the_formation_energy": {"meV_per_%_of_biaxial_strain": {"(0 0 1), (0 1 0)": {"HSE06": -225, "DD-r²SCAN": -234, "r²SCAN": -216}, "(1 0 0)": {"HSE06": 41, "DD-r²SCAN": 37, "r²SCAN": 16}}, "meV_per_%_of_strain_under_uniaxial_stress": {"[1 1 0], [1 -1 0], [1 0 -1], [1 0 1]": {"HSE06": -113, "DD-r²SCAN": -118, "r²SCAN": -109}, "[0 1 1]": {"HSE06": -102, "DD-r²SCAN": -104, "r²SCAN": -96}, "[0 1 -1]": {"HSE06": 143, "DD-r²SCAN": 142, "r²SCAN": 112}}}}, {"charge": -1, "net_spin_μB": 1, "structure_in_HSE06": {"point_group_within_0.04_Å": "mm2", "in_words": "One C has 4 B at 1.55 to 1.61 Å, and lies on a site of N, which in the perfect crystal has 4 neighbours at a mean 1.56 Å. One C has 4 B at 1.55 to 1.62 Å, and lies on a site of N, which in the perfect crystal has 4 neighbours at a mean 1.56 Å. The largest moments, in μB, are 0.22 on C, 0.22 on C and 0.12 on B.", "nearest_atoms_Å": ["C 0.00 0.88 -0.88", "C 0.00 -0.88 0.88", "B 0.88 -1.79 -0.02", "B 0.88 1.79 0.02", "B 0.88 0.02 1.79", "B 0.88 -0.02 -1.79", "B -0.97 -1.78 1.78", "B -0.97 1.78 -1.78", "B -1.04 0.00 0.00"]}, "Bader_charges_and_volumes_in_HSE06": "C -2.28 e and 10.8 Å³; C -2.28 e and 10.8 Å³", "elastic_dipole_eV": {"HSE06": [15.1, 7.2, 7.2, 5.2, 0.0, 0.0], "DD-r²SCAN": [15.7, 7.5, 7.5, 5.2, 0.0, 0.0], "r²SCAN": [14.6, 7.1, 7.1, 4.7, 0.0, 0.0]}, "relaxation_volume_Å3": {"HSE06": 3.9, "DD-r²SCAN": 4.0, "r²SCAN": 3.9}, "relaxation_volume_with_the_Fermi_level_at_the_conduction_band_Å3": {"HSE06": 3.4, "DD-r²SCAN": 3.4, "r²SCAN": 3.4}, "slopes_of_the_formation_energy": {"meV_per_%_of_biaxial_strain": {"(0 0 1), (0 1 0)": {"HSE06": -191, "DD-r²SCAN": -200, "r²SCAN": -187}, "(1 0 0)": {"HSE06": -76, "DD-r²SCAN": -82, "r²SCAN": -81}}, "meV_per_%_of_strain_under_uniaxial_stress": {"[1 1 0], [1 -1 0], [1 0 -1], [1 0 1]": {"HSE06": -97, "DD-r²SCAN": -101, "r²SCAN": -94}, "[0 1 1]": {"HSE06": -90, "DD-r²SCAN": -93, "r²SCAN": -87}, "[0 1 -1]": {"HSE06": 12, "DD-r²SCAN": 10, "r²SCAN": 6}}}}], "levels": [{"transition": "(+1/0)", "notes": ["In r²SCAN it lies outside the gap."], "above_the_valence_band_eV": {"HSE06": 0.06, "DD-r²SCAN": 0.45, "r²SCAN": -0.21}, "growth_of_its_distance_from_the_valence_band_meV_per_GPa": {"HSE06": -7, "DD-r²SCAN": -8, "r²SCAN": -3}, "growth_of_its_distance_from_the_conduction_band_meV_per_GPa": {"HSE06": 10, "DD-r²SCAN": 12, "r²SCAN": 6}}, {"transition": "(0/-1)", "above_the_valence_band_eV": {"HSE06": 1.69, "DD-r²SCAN": 1.98, "r²SCAN": 1.12}, "growth_of_its_distance_from_the_valence_band_meV_per_GPa": {"HSE06": 3, "DD-r²SCAN": 3, "r²SCAN": 2}, "growth_of_its_distance_from_the_conduction_band_meV_per_GPa": {"HSE06": 1, "DD-r²SCAN": 1, "r²SCAN": 1}}], "agreement_of_the_methods": "Each of the defect's volumes and slopes has 3 methods. Of the 22 that aren't close to zero, they agree on every sign, and their range is a median 12% of the largest size. They agree on the order of the charges' volumes.", "series_in_HSE06": {"hydrostatic_pressure": {"volume_change_%": [-1.5, 0.0, 1.5], "pressure_GPa": [6.24, 0.0, -5.89], "band_gap_eV": [5.824, 5.805, 5.784], "charge_+1": {"change_in_formation_energy_meV": [170, 0, -174], "the_same_at_the_conduction_band_meV": [190, 0, -194], "mean_distance_from_C_to_its_3_nearest_B_Å": [1.566, 1.572, 1.578]}, "charge_0": {"change_in_formation_energy_meV": [131, 0, -131], "mean_distance_from_C_to_its_3_nearest_B_Å": [1.574, 1.581, 1.587]}, "charge_-1": {"change_in_formation_energy_meV": [148, 0, -147], "mean_distance_from_C_to_its_4_nearest_B_Å": [1.575, 1.582, 1.59]}, "(+1/0)_above_the_valence_band_eV": [0.023, 0.062, 0.105], "(0/-1)_above_the_valence_band_eV": [1.706, 1.689, 1.672]}, "biaxial_strain_on_(0 0 1)_unless_another_is_named": {"strain_%": [-2.0, -1.0, 0.0, 1.0, 2.0], "stress_GPa": [-20.32, -9.8, 0.0, 9.12, 17.6], "volume_change_per_unit_strain": 1.56, "band_gap_eV": [5.566, 5.687, 5.805, 5.522, 5.257], "rise_of_the_valence_top_beyond_its_mean_slope_meV": [110, 52, 0, 95, 186], "what_spin–orbit_coupling_would_add_to_that_rise_meV": [-1, -1, 0, -8, -7], "charge_+1": {"plane": ["(1 0 0)", "(1 0 0)", null, "(0 0 1)", "(0 0 1)"], "change_in_formation_energy_meV": [251, 135, 0, -135, -294], "the_same_at_the_conduction_band_meV": [12, 17, 0, -418, -841], "mean_distance_from_C_to_its_3_nearest_B_Å": [1.563, 1.567, 1.572, 1.579, 1.586]}, "charge_0": {"plane": ["(1 0 0)", "(1 0 0)", null, "(0 0 1)", "(0 0 1)"], "change_in_formation_energy_meV": [-119, -50, 0, -225, -449], "mean_distance_from_C_to_its_3_nearest_B_Å": [1.567, 1.574, 1.581, 1.589, 1.597]}, "charge_-1": {"plane": ["(1 0 0)", "(1 0 0)", null, "(0 0 1)", "(0 0 1)"], "change_in_formation_energy_meV": [37, 23, 0, -287, -569], "mean_distance_from_C_to_its_4_nearest_B_Å": [1.567, 1.575, 1.582, 1.59, 1.598]}, "(+1/0)_above_the_valence_band_eV": [-0.307, -0.122, 0.062, -0.027, -0.093], "notes": ["At -2%, -1%, +1% and +2%, (+1/0) lies in the valence band, so the charge +1 isn't stable in the gap there, though the supercell holds it."], "(0/-1)_above_the_valence_band_eV": [1.844, 1.762, 1.689, 1.626, 1.569]}, "uniaxial_stress_along_[1 1 0]_unless_another_is_named": {"strain_%": [-1.0, 0.0, 1.0], "stress_GPa": [-9.84, 0.0, 9.25], "volume_change_per_unit_strain": 0.79, "band_gap_eV": [5.718, 5.805, 5.655], "rise_of_the_valence_top_beyond_its_mean_slope_meV": [53, 0, 47], "what_spin–orbit_coupling_would_add_to_that_rise_meV": [-7, 0, -7], "charge_+1": {"direction": ["[0 1 -1]", null, "[0 1 1]"], "change_in_formation_energy_meV": [5, 0, -78], "the_same_at_the_conduction_band_meV": [-81, 0, -227], "mean_distance_from_C_to_its_3_nearest_B_Å": [1.573, 1.572, 1.578]}, "charge_0": {"direction": ["[0 1 -1]", null, "[1 1 0]"], "change_in_formation_energy_meV": [-155, 0, -116], "mean_distance_from_C_to_its_3_nearest_B_Å": [1.579, 1.581, 1.585]}, "charge_-1": {"direction": ["[0 1 -1]", null, "[1 1 0]"], "change_in_formation_energy_meV": [-70, 0, -144], "mean_distance_from_C_to_its_4_nearest_B_Å": [1.579, 1.582, 1.586]}, "(+1/0)_above_the_valence_band_eV": [-0.098, 0.062, 0.024], "notes": ["At -1%, (+1/0) lies in the valence band, so the charge +1 isn't stable in the gap there, though the supercell holds it."], "(0/-1)_above_the_valence_band_eV": [1.774, 1.689, 1.661]}}, "run_times": ["HSE06 relaxation and search for lower states of the perfect supercell, in the DFT code (256 atoms): 29 s on one H200.", "HSE06 relaxation and search for lower states, in the DFT code, 3 runs (256 atoms): 32 to 58 s each on one H100.", "HSE06 relaxations and searches for lower states under strain of the perfect supercell, in the DFT code, 2 runs (256 atoms): 44 to 46 s each on one H100.", "HSE06 relaxations and searches for lower states under strain of the perfect supercell, in the DFT code, 4 runs (256 atoms): 46 to 103 s each on one H200.", "HSE06 relaxations and searches for lower states under strain, in the DFT code, 3 runs (256 atoms): 158 to 254 s each on one H100.", "DD-r²SCAN relaxation and search for lower states of the perfect supercell, in the DFT code (256 atoms): 29 s on one H200.", "DD-r²SCAN relaxation and search for lower states, in the DFT code, 3 runs (256 atoms): 36 to 50 s each on one H100.", "r²SCAN relaxation and search for lower states of the perfect supercell, in the DFT code (256 atoms): 100 s on 8 vCPUs (AMD EPYC).", "r²SCAN relaxation and search for lower states, in the DFT code, 3 runs (256 atoms): 281 to 424 s each on 8 vCPUs (AMD EPYC 9755)."]}